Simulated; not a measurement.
{"material": "P6₃mc ZnS(10-10) [4H polytype] on Pnma Sb₂Se₃(100)", "family": "junctions of semiconductors and insulators", "design": {"substrate": "Sb2Se3", "film": "ZnS P6_3mc", "fit": 1}, "method": "One abrupt interface between two stoichiometric slabs in vacuum, at 0 K, with the film strained to the substrate. Indices are on the axes of each space group's standard setting. Each crystal was relaxed beforehand in r²SCAN+rVV10 in VASP. The learned potential PET-MAD ranked its faces and endings, and with D3 chose the arrangement, and but for magnetic metals and some other magnets set the film's thinning and inner displacements and each slab's far face, which DFT holds as they are. r²SCAN+rVV10 in our DFT code (PAW, 480 eV, dipole correction) relaxed up to 6 Å on each side of the interface, and the same atoms of each slab alone, for up to three pairs of endings. The values are those of the pair with the highest work of separation less the cost of its two cuts, which is the potential's less what the bare slabs gain in DFT. Band edges are those of the unstrained bulk crystals in HSE06, plus any spin–orbit shift from r²SCAN in VASP, lined up by the atoms' potentials in each slab's middle, and followed to the interface along any field there.", "check_against_measurements": {"summary": "The valence offsets were compared with published measurements on 103 pairs, whatever face was measured, and the conduction offsets on 40, many of them derived from measured gaps. They were 0.91 and 0.93 eV off (root mean square). Half of the valence offsets were within 0.38 eV, but 19 missed by over 1 eV, and the worst by 3.9 eV. Sorted afterwards, those with a face that is said to be made neutral by a partly filled plane, or with a warning of a field, did no better than predicting no change, and those with a gap of over 6 eV were about 1.2 eV off. The work and the dipole are unchecked. About a fifth of the library was added after this comparison: most of its magnets, ordered alloys and semimetals, every crystal of over 24 atoms, and those with Pr, Nd or a noble gas.", "properties": {"valence offset": {"bar": "missed, with a mean error in a change of 0.92 eV, against a bar of 0.35 and 1.76 for predicting no change", "least_change_taken_as_resolved": "0.95 eV"}, "conduction offset": {"bar": "missed, with a mean error in a change of 0.70 eV, against a bar of 0.35 and 1.42 for predicting no change", "least_change_taken_as_resolved": "0.95 eV"}}}, "warnings": ["Nothing tests how far the two crystals would react in time, or whether this interface could be grown. Other faces, endings or oxygen contents can give very different values."], "substrate": {"formula": "Sb2Se3", "space_group": "Pnma", "lattice_lengths_A": [11.993, 3.991, 11.636], "face": "(100)", "cells_in_the_ending": 1, "outer_planes_before_relaxing": "Se, SbSe at 0.9 Å, SbSe at 2.0 Å, SbSe at 3.0 Å", "on_the_relaxed_bare_face": "each element's outermost atom lies at a depth of 0.0 Å for Se and 0.9 Å for Sb", "hse06_gap_eV": 1.34, "r2scan_rvv10_gap_without_spin_orbit_coupling_eV": 1.12, "spin_orbit_coupling_included": true, "bare_ionisation_energy_eV": 5.47, "bare_electron_affinity_eV": 4.13}, "film": {"formula": "ZnS", "space_group": "P6_3mc", "lattice_lengths_A": [3.796, 3.796, 12.425], "face": "(10-10)", "cells_in_the_ending": 1, "outer_planes_before_relaxing": "ZnS, Zn₂S₂ at 1.1 Å, ZnS at 2.2 Å", "on_the_relaxed_bare_face": "each element's outermost atom lies at a depth of 0.0 Å for S and 0.7 Å for Zn", "note": "The lattice lengths are the unstrained crystal's, and the bare levels the strained film's.", "hse06_gap_eV": 3.44, "r2scan_rvv10_gap_without_spin_orbit_coupling_eV": 2.73, "spin_orbit_coupling_included": true, "bare_ionisation_energy_eV": 6.79, "bare_electron_affinity_eV": 3.35}, "fit": "3 cells of ZnS(10-10) on 3 of Sb₂Se₃(100), with [1-210] along [001], in 139.3 Å² and 264 atoms; the film is strained by +2.2% and −3.6% in the plane and +0.4% along its normal", "values": {"valence_offset_eV": -0.59, "conduction_offset_eV": 1.51, "work_of_separation_J_per_m2": 0.28, "shortest_distance_across_A": 2.51, "interface_dipole_eV": 0.72, "alignment": "straddling (type I), with the lower conduction edge in Sb₂Se₃ and the higher valence edge in Sb₂Se₃"}, "standard_errors": {}, "definitions": {"valence_offset_eV": "The film's valence edge less the substrate's.", "conduction_offset_eV": "The film's conduction edge less the substrate's.", "work_of_separation_J_per_m2": "The energy to part the interface into two relaxed slabs, with the film still strained.", "shortest_distance_across_A": "The shortest distance between an atom of the substrate and one of the film.", "interface_dipole_eV": "How far joining raises the film's levels against the substrate's, from where a common vacuum level puts them."}, "search": ["the learned potential PET-MAD, with D3's dispersion, relaxed 32 placings, and has a work of separation of 0.30 J/m² for this one", "Sb₂Se₃ ends, before relaxing and in one cell of its face, in Se, SbSe at 0.9 Å, SbSe at 2.0 Å, SbSe at 3.0 Å", "ZnS ends, before relaxing and in one cell of its face, in ZnS, Zn₂S₂ at 1.1 Å, ZnS at 2.2 Å", "this ZnS is the 4H polytype, with four planes of anions to a repeat"], "other_endings": [], "bonding": "shortest distance across 2.51 Å (Zn–Se, the film's atom first); contacts within 1.17 times their covalent radii and 0.7 Å of both atoms' shortest: Zn–Se 1.4 per nm² at 2.51–2.58 Å", "structure": {"cell_A": [[0.0, 11.636, 0.0], [-11.974, 0.0, 0.0], [0.0, 0.0, 57.6]], "symbols": "Se Sb Se Se Sb Sb Se Se Sb Se Se Sb Se Se Sb Sb Se Se Sb Se Se Sb Se Se Sb Sb Se Se Sb Se Se Sb Se Se Sb Sb Se Se Sb Se Se Sb Se Se Sb Sb Se Se Sb Se Se Sb Se Se Sb Sb Se Se Sb Se Se Sb Se Se Sb Sb Se Se Sb Se Se Sb Se Se Sb Sb Se Se Sb Se Se Sb Se Se Sb Sb Se Se Sb Se Se Sb Se Se Sb Sb Se Se Sb Se Se Sb Se Se Sb Sb Se Se Sb Se Se Sb Se Se Sb Sb Se Se Sb Se Zn S Zn Zn S S Zn S Zn S Zn Zn S S Zn S Zn S Zn Zn S S Zn S Zn S Zn Zn S S Zn S Zn S Zn Zn S S Zn S Zn S Zn Zn S S Zn S Zn S Zn Zn S S Zn S Zn S Zn Zn S S Zn S Zn S Zn Zn S S Zn S Zn S Zn Zn S S Zn S Zn S Zn Zn S S Zn S Zn S Zn Zn S S Zn S Zn S Zn Zn S S Zn S Zn S Zn Zn S S Zn S Zn S Zn Zn S S Zn S Zn S Zn Zn S S Zn S Zn S Zn Zn S S Zn S Zn S Zn Zn S S Zn S", "substrate_atoms": 120, "positions_from_the_learned_potential_A": [[-6.99, 2.22, 6.85], [-5.0, 0.53, 7.73], [-5.0, 5.28, 7.67], [-6.99, 10.08, 8.85], [-6.99, 4.04, 8.91], [-4.99, 7.88, 9.83], [-4.99, 1.49, 10.1], [-6.99, 6.42, 10.93], [-6.99, 11.21, 11.18], [-4.99, 9.39, 12.0], [-6.99, 3.57, 12.96], [-4.99, 5.38, 13.74], [-4.99, 0.63, 13.95], [-6.99, 7.3, 14.84], [-6.99, 2.0, 15.12], [-4.99, 9.64, 15.84], [-4.99, 4.33, 16.12], [-6.99, 11.0, 17.01], [-6.99, 6.26, 17.22], [-4.99, 8.07, 18.0], [-6.99, 2.25, 18.95], [-4.99, 0.44, 19.73], [-4.99, 5.18, 19.95], [-6.99, 10.15, 20.83], [-6.99, 3.82, 21.12], [-4.99, 7.81, 21.83], [-4.99, 1.49, 22.11], [-6.99, 6.45, 23.0], [-6.99, 11.2, 23.22], [-4.99, 9.39, 24.0], [-6.94, 3.6, 24.92], [-4.94, 5.45, 25.81], [-4.91, 0.67, 26.0], [-6.88, 7.22, 26.92], [-7.02, 2.28, 27.16], [-4.96, 10.24, 27.71], [-4.96, 4.22, 28.12], [-6.97, 11.18, 29.17], [-6.9, 6.25, 29.31], [-4.99, 7.83, 30.4], [-3.0, 2.22, 6.85], [-1.01, 0.53, 7.73], [-1.0, 5.28, 7.67], [-2.99, 10.08, 8.85], [-3.0, 4.04, 8.91], [-1.0, 7.88, 9.83], [-1.0, 1.49, 10.1], [-3.0, 6.42, 10.93], [-3.0, 11.21, 11.18], [-1.0, 9.39, 12.0], [-2.99, 3.57, 12.96], [-1.0, 5.38, 13.74], [-1.0, 0.63, 13.95], [-2.99, 7.3, 14.84], [-2.99, 2.0, 15.12], [-1.0, 9.64, 15.84], [-1.0, 4.33, 16.12], [-2.99, 11.0, 17.01], [-2.99, 6.26, 17.22], [-1.0, 8.07, 18.0], [-2.99, 2.25, 18.95], [-1.0, 0.44, 19.73], [-1.0, 5.18, 19.95], [-2.99, 10.15, 20.83], [-2.99, 3.82, 21.12], [-1.0, 7.81, 21.83], [-1.0, 1.49, 22.11], [-2.99, 6.45, 23.0], [-2.99, 11.2, 23.22], [-1.0, 9.39, 24.0], [-2.95, 3.58, 24.96], [-0.96, 5.46, 25.8], [-0.97, 0.65, 25.95], [-3.06, 7.24, 27.02], [-2.88, 2.14, 27.13], [-1.0, 9.81, 27.78], [-0.93, 4.31, 28.15], [-2.96, 11.03, 29.19], [-2.91, 6.25, 29.41], [-1.0, 8.08, 29.92], [-10.98, 2.22, 6.85], [-8.99, 0.53, 7.73], [-8.99, 5.28, 7.67], [-10.98, 10.08, 8.85], [-10.98, 4.04, 8.91], [-8.99, 7.88, 9.83], [-8.98, 1.49, 10.1], [-10.98, 6.42, 10.93], [-10.98, 11.21, 11.18], [-8.98, 9.39, 12.0], [-10.98, 3.57, 12.96], [-8.98, 5.38, 13.74], [-8.98, 0.63, 13.95], [-10.98, 7.3, 14.84], [-10.98, 2.0, 15.12], [-8.98, 9.64, 15.84], [-8.98, 4.33, 16.12], [-10.98, 11.0, 17.01], [-10.98, 6.26, 17.22], [-8.98, 8.07, 18.0], [-10.98, 2.25, 18.95], [-8.98, 0.44, 19.73], [-8.98, 5.18, 19.95], [-10.98, 10.15, 20.83], [-10.98, 3.82, 21.12], [-8.98, 7.81, 21.83], [-8.98, 1.49, 22.11], [-10.98, 6.45, 23.0], [-10.98, 11.2, 23.22], [-8.98, 9.39, 24.0], [-10.97, 3.63, 24.96], [-8.96, 5.46, 25.76], [-8.96, 0.72, 25.94], [-10.93, 7.39, 26.69], [-10.97, 2.06, 27.13], [-8.9, 10.04, 27.67], [-8.96, 4.23, 28.08], [-10.94, 11.05, 28.99], [-10.98, 6.4, 29.14], [-8.84, 8.1, 29.78], [-2.97, 11.18, 50.06], [-5.01, 11.17, 50.75], [-5.76, 1.47, 49.69], [-11.68, 1.48, 48.93], [-8.03, 1.48, 49.58], [-1.86, 1.48, 49.53], [-8.34, 3.41, 48.45], [-10.78, 3.42, 48.32], [-2.67, 1.48, 47.23], [-4.94, 1.48, 47.35], [-5.55, 11.17, 46.19], [-11.55, 11.17, 46.11], [-7.85, 11.18, 46.15], [-1.87, 11.18, 46.21], [-8.53, 1.49, 45.09], [-10.84, 1.47, 45.1], [-2.55, 11.18, 43.97], [-4.85, 11.17, 43.96], [-5.54, 1.47, 42.88], [-11.53, 1.47, 42.89], [-7.84, 1.49, 42.88], [-1.85, 1.49, 42.89], [-8.53, 3.42, 41.79], [-10.84, 3.41, 41.8], [-2.55, 1.49, 40.67], [-4.85, 1.47, 40.66], [-5.54, 11.16, 39.58], [-11.53, 11.17, 39.59], [-7.84, 11.18, 39.58], [-1.85, 11.18, 39.59], [-8.53, 1.49, 38.49], [-10.84, 1.47, 38.5], [-2.55, 11.18, 37.37], [-4.85, 11.17, 37.36], [-5.56, 1.47, 36.34], [-11.55, 1.5, 36.3], [-7.86, 1.45, 36.25], [-1.88, 1.49, 36.29], [-8.63, 3.4, 35.24], [-10.91, 3.42, 35.14], [-2.42, 1.49, 33.99], [-4.82, 1.48, 34.11], [-5.67, 11.15, 33.44], [-11.75, 11.27, 32.94], [-7.84, 11.1, 32.89], [-2.03, 11.2, 32.86], [-8.91, 1.41, 32.36], [-10.99, 1.51, 31.74], [-2.97, 3.42, 50.06], [-5.01, 3.41, 50.75], [-5.76, 5.35, 49.69], [-11.68, 5.36, 48.93], [-8.03, 5.35, 49.58], [-1.86, 5.36, 49.53], [-8.34, 7.29, 48.45], [-10.78, 7.29, 48.32], [-2.67, 5.36, 47.23], [-4.94, 5.36, 47.35], [-5.55, 3.42, 46.19], [-11.55, 3.41, 46.11], [-7.85, 3.42, 46.15], [-1.87, 3.42, 46.21], [-8.53, 5.36, 45.09], [-10.84, 5.35, 45.1], [-2.55, 3.43, 43.97], [-4.85, 3.41, 43.96], [-5.54, 5.35, 42.88], [-11.53, 5.35, 42.89], [-7.84, 5.36, 42.88], [-1.85, 5.37, 42.89], [-8.53, 7.3, 41.79], [-10.84, 7.29, 41.8], [-2.55, 5.37, 40.67], [-4.85, 5.35, 40.66], [-5.54, 3.41, 39.58], [-11.53, 3.41, 39.59], [-7.84, 3.42, 39.58], [-1.85, 3.43, 39.59], [-8.53, 5.36, 38.49], [-10.84, 5.35, 38.5], [-2.55, 3.43, 37.37], [-4.85, 3.41, 37.36], [-5.54, 5.37, 36.28], [-11.55, 5.34, 36.3], [-7.84, 5.32, 36.28], [-1.87, 5.36, 36.31], [-8.57, 7.29, 35.29], [-10.86, 7.28, 35.27], [-2.46, 5.3, 34.04], [-4.84, 5.42, 34.05], [-5.68, 3.44, 33.5], [-11.75, 3.38, 32.87], [-7.85, 3.38, 32.92], [-2.04, 3.42, 32.84], [-8.85, 5.39, 32.47], [-10.98, 5.4, 31.94], [-2.97, 7.3, 50.06], [-5.01, 7.29, 50.75], [-5.76, 9.23, 49.69], [-11.68, 9.23, 48.93], [-8.03, 9.23, 49.58], [-1.86, 9.24, 49.53], [-8.34, 11.17, 48.45], [-10.78, 11.17, 48.32], [-2.67, 9.24, 47.23], [-4.94, 9.23, 47.35], [-5.55, 7.29, 46.19], [-11.55, 7.29, 46.11], [-7.85, 7.3, 46.15], [-1.87, 7.3, 46.21], [-8.53, 9.24, 45.09], [-10.84, 9.23, 45.1], [-2.55, 7.31, 43.97], [-4.85, 7.29, 43.96], [-5.54, 9.23, 42.88], [-11.53, 9.23, 42.89], [-7.84, 9.24, 42.88], [-1.85, 9.24, 42.89], [-8.53, 11.18, 41.79], [-10.84, 11.17, 41.8], [-2.55, 9.24, 40.67], [-4.85, 9.23, 40.66], [-5.54, 7.29, 39.58], [-11.53, 7.29, 39.59], [-7.84, 7.3, 39.58], [-1.85, 7.31, 39.59], [-8.53, 9.24, 38.49], [-10.84, 9.23, 38.5], [-2.55, 7.31, 37.37], [-4.85, 7.29, 37.36], [-5.54, 9.21, 36.29], [-11.55, 9.26, 36.28], [-7.84, 9.25, 36.28], [-1.87, 9.25, 36.29], [-8.62, 11.14, 35.17], [-10.9, 11.22, 35.19], [-2.44, 9.27, 34.0], [-4.83, 9.19, 34.07], [-5.41, 7.32, 32.79], [-11.73, 7.34, 33.09], [-7.74, 7.25, 33.09], [-2.02, 7.26, 32.98], [-8.82, 9.07, 32.15], [-11.0, 9.28, 32.13]], "relaxed_positions_A": [[-6.99, 2.22, 6.85], [-5.0, 0.53, 7.73], [-5.0, 5.28, 7.67], [-6.99, 10.08, 8.85], [-6.99, 4.04, 8.91], [-4.99, 7.88, 9.83], [-4.99, 1.49, 10.1], [-6.99, 6.42, 10.93], [-6.99, 11.21, 11.18], [-4.99, 9.39, 12.0], [-6.99, 3.57, 12.96], [-4.99, 5.38, 13.74], [-4.99, 0.63, 13.95], [-6.99, 7.3, 14.84], [-6.99, 2.0, 15.12], [-4.99, 9.64, 15.84], [-4.99, 4.33, 16.12], [-6.99, 11.0, 17.01], [-6.99, 6.26, 17.22], [-4.99, 8.07, 18.0], [-6.99, 2.25, 18.95], [-4.99, 0.44, 19.73], [-4.99, 5.18, 19.95], [-6.99, 10.15, 20.83], [-6.99, 3.82, 21.12], [-4.99, 7.81, 21.83], [-4.99, 1.49, 22.11], [-6.99, 6.45, 23.0], [-6.99, 11.2, 23.22], [-4.99, 9.39, 24.0], [-6.94, 3.59, 24.91], [-4.94, 5.46, 25.81], [-4.93, 0.69, 25.98], [-6.89, 7.22, 26.92], [-7.02, 2.27, 27.15], [-4.96, 10.25, 27.7], [-4.96, 4.24, 28.11], [-6.96, 11.16, 29.16], [-6.92, 6.27, 29.31], [-4.99, 7.84, 30.4], [-3.0, 2.22, 6.85], [-1.01, 0.53, 7.73], [-1.0, 5.28, 7.67], [-2.99, 10.08, 8.85], [-3.0, 4.04, 8.91], [-1.0, 7.88, 9.83], [-1.0, 1.49, 10.1], [-3.0, 6.42, 10.93], [-3.0, 11.21, 11.18], [-1.0, 9.39, 12.0], [-2.99, 3.57, 12.96], [-1.0, 5.38, 13.74], [-1.0, 0.63, 13.95], [-2.99, 7.3, 14.84], [-2.99, 2.0, 15.12], [-1.0, 9.64, 15.84], [-1.0, 4.33, 16.12], [-2.99, 11.0, 17.01], [-2.99, 6.26, 17.22], [-1.0, 8.07, 18.0], [-2.99, 2.25, 18.95], [-1.0, 0.44, 19.73], [-1.0, 5.18, 19.95], [-2.99, 10.15, 20.83], [-2.99, 3.82, 21.12], [-1.0, 7.81, 21.83], [-1.0, 1.49, 22.11], [-2.99, 6.45, 23.0], [-2.99, 11.2, 23.22], [-1.0, 9.39, 24.0], [-2.95, 3.58, 24.96], [-0.96, 5.45, 25.8], [-0.97, 0.66, 25.93], [-3.04, 7.23, 27.02], [-2.87, 2.13, 27.13], [-1.01, 9.77, 27.77], [-0.93, 4.3, 28.14], [-2.96, 11.04, 29.17], [-2.89, 6.3, 29.45], [-0.98, 8.13, 29.94], [-10.98, 2.22, 6.85], [-8.99, 0.53, 7.73], [-8.99, 5.28, 7.67], [-10.98, 10.08, 8.85], [-10.98, 4.04, 8.91], [-8.99, 7.88, 9.83], [-8.98, 1.49, 10.1], [-10.98, 6.42, 10.93], [-10.98, 11.21, 11.18], [-8.98, 9.39, 12.0], [-10.98, 3.57, 12.96], [-8.98, 5.38, 13.74], [-8.98, 0.63, 13.95], [-10.98, 7.3, 14.84], [-10.98, 2.0, 15.12], [-8.98, 9.64, 15.84], [-8.98, 4.33, 16.12], [-10.98, 11.0, 17.01], [-10.98, 6.26, 17.22], [-8.98, 8.07, 18.0], [-10.98, 2.25, 18.95], [-8.98, 0.44, 19.73], [-8.98, 5.18, 19.95], [-10.98, 10.15, 20.83], [-10.98, 3.82, 21.12], [-8.98, 7.81, 21.83], [-8.98, 1.49, 22.11], [-10.98, 6.45, 23.0], [-10.98, 11.2, 23.22], [-8.98, 9.39, 24.0], [-10.97, 3.62, 24.96], [-8.96, 5.43, 25.75], [-8.96, 0.71, 25.93], [-10.93, 7.39, 26.67], [-10.98, 2.05, 27.12], [-8.89, 10.02, 27.66], [-8.97, 4.24, 28.08], [-10.94, 11.03, 28.97], [-10.97, 6.42, 29.13], [-8.84, 8.12, 29.78], [-2.98, 11.17, 50.07], [-5.02, 11.17, 50.75], [-5.77, 1.47, 49.69], [-11.69, 1.48, 48.94], [-8.04, 1.48, 49.58], [-1.87, 1.48, 49.53], [-8.35, 3.41, 48.45], [-10.78, 3.42, 48.33], [-2.68, 1.48, 47.23], [-4.95, 1.48, 47.35], [-5.56, 11.17, 46.19], [-11.56, 11.17, 46.11], [-7.86, 11.18, 46.16], [-1.88, 11.18, 46.21], [-8.54, 1.48, 45.09], [-10.84, 1.47, 45.1], [-2.55, 11.18, 43.97], [-4.86, 11.17, 43.96], [-5.55, 1.47, 42.88], [-11.53, 1.47, 42.89], [-7.85, 1.48, 42.88], [-1.86, 1.49, 42.89], [-8.54, 3.42, 41.79], [-10.84, 3.41, 41.8], [-2.55, 1.49, 40.67], [-4.86, 1.47, 40.66], [-5.55, 11.16, 39.58], [-11.53, 11.16, 39.59], [-7.85, 11.18, 39.58], [-1.86, 11.18, 39.59], [-8.54, 1.48, 38.49], [-10.84, 1.47, 38.5], [-2.55, 11.18, 37.37], [-4.86, 11.17, 37.36], [-5.56, 1.47, 36.34], [-11.56, 1.5, 36.3], [-7.86, 1.46, 36.25], [-1.88, 1.49, 36.29], [-8.63, 3.4, 35.24], [-10.91, 3.42, 35.13], [-2.41, 1.49, 34.0], [-4.82, 1.48, 34.11], [-5.67, 11.15, 33.44], [-11.75, 11.28, 32.94], [-7.85, 11.11, 32.9], [-2.04, 11.2, 32.85], [-8.92, 1.41, 32.36], [-10.99, 1.51, 31.73], [-2.98, 3.42, 50.07], [-5.02, 3.41, 50.75], [-5.77, 5.35, 49.69], [-11.69, 5.36, 48.94], [-8.04, 5.35, 49.58], [-1.87, 5.36, 49.53], [-8.35, 7.29, 48.45], [-10.78, 7.29, 48.33], [-2.68, 5.36, 47.23], [-4.95, 5.36, 47.35], [-5.56, 3.42, 46.19], [-11.56, 3.41, 46.11], [-7.86, 3.42, 46.16], [-1.88, 3.42, 46.21], [-8.54, 5.36, 45.09], [-10.84, 5.35, 45.1], [-2.55, 3.43, 43.97], [-4.86, 3.41, 43.96], [-5.55, 5.35, 42.88], [-11.53, 5.35, 42.89], [-7.85, 5.36, 42.88], [-1.86, 5.37, 42.89], [-8.54, 7.3, 41.79], [-10.84, 7.29, 41.8], [-2.55, 5.37, 40.67], [-4.86, 5.35, 40.66], [-5.55, 3.41, 39.58], [-11.53, 3.41, 39.59], [-7.85, 3.42, 39.58], [-1.86, 3.43, 39.59], [-8.54, 5.36, 38.49], [-10.84, 5.35, 38.5], [-2.55, 3.43, 37.37], [-4.86, 3.41, 37.36], [-5.54, 5.37, 36.28], [-11.56, 5.33, 36.3], [-7.84, 5.32, 36.28], [-1.88, 5.35, 36.31], [-8.57, 7.29, 35.29], [-10.86, 7.28, 35.27], [-2.46, 5.29, 34.05], [-4.84, 5.41, 34.04], [-5.68, 3.44, 33.49], [-11.75, 3.38, 32.87], [-7.85, 3.38, 32.9], [-2.04, 3.42, 32.83], [-8.85, 5.39, 32.47], [-10.97, 5.41, 31.93], [-2.98, 7.3, 50.07], [-5.02, 7.29, 50.75], [-5.77, 9.23, 49.69], [-11.69, 9.23, 48.94], [-8.04, 9.23, 49.58], [-1.87, 9.23, 49.53], [-8.35, 11.17, 48.45], [-10.78, 11.17, 48.33], [-2.68, 9.24, 47.23], [-4.95, 9.23, 47.35], [-5.56, 7.29, 46.19], [-11.56, 7.29, 46.11], [-7.86, 7.3, 46.16], [-1.88, 7.3, 46.21], [-8.54, 9.24, 45.09], [-10.84, 9.23, 45.1], [-2.55, 7.31, 43.97], [-4.86, 7.29, 43.96], [-5.55, 9.22, 42.88], [-11.53, 9.23, 42.89], [-7.85, 9.24, 42.88], [-1.86, 9.24, 42.89], [-8.54, 11.18, 41.79], [-10.84, 11.17, 41.8], [-2.55, 9.24, 40.67], [-4.86, 9.23, 40.66], [-5.55, 7.29, 39.58], [-11.53, 7.29, 39.59], [-7.85, 7.3, 39.58], [-1.86, 7.3, 39.59], [-8.54, 9.24, 38.49], [-10.84, 9.23, 38.5], [-2.55, 7.31, 37.37], [-4.86, 7.29, 37.36], [-5.54, 9.21, 36.29], [-11.55, 9.26, 36.28], [-7.84, 9.25, 36.28], [-1.88, 9.25, 36.29], [-8.63, 11.15, 35.19], [-10.9, 11.22, 35.19], [-2.44, 9.27, 34.0], [-4.83, 9.19, 34.07], [-5.41, 7.32, 32.81], [-11.73, 7.34, 33.09], [-7.75, 7.26, 33.08], [-2.03, 7.26, 32.96], [-8.82, 9.09, 32.17], [-11.0, 9.28, 32.15]], "largest_force_eV_per_A": 0.028}, "run_times": ["structure search with the learned potential PET-MAD and D3 (264 atoms): 702 s on 16 vCPUs (AMD EPYC).", "r²SCAN+rVV10 potentials and edges of a bulk crystal in our DFT code, 2 runs (8 to 20 atoms): 7 to 27 s each on 16 vCPUs (AMD EPYC).", "HSE06 band edges of a bulk crystal in our DFT code, 2 runs (8 to 20 atoms): 20 to 43 s each on 16 vCPUs (AMD EPYC, Intel Xeon).", "r²SCAN+rVV10 relaxation of a slab in our DFT code, 3 runs (120 to 264 atoms): 163 to 917 s each on 16 vCPUs (AMD EPYC, Intel Xeon).", "r²SCAN+rVV10 single point of a slab in our DFT code, 3 runs (120 to 264 atoms): 130 to 587 s each on 16 vCPUs (AMD EPYC, Intel Xeon)."]}